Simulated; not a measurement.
{"material": "P6/mmm LaGa₂(0001) on R-3 CrBr₃(0001)", "family": "metals on semiconductors and insulators", "design": {"substrate": "CrBr3", "film": "LaGa2", "fit": 1}, "method": "One abrupt interface between two stoichiometric slabs in vacuum, at 0 K, with the film strained to the substrate. Indices are on the axes of each space group's standard setting. Each crystal was relaxed beforehand in r²SCAN+rVV10 in VASP. The learned potential PET-MAD ranked its faces and endings, and with D3 chose the arrangement, and but for magnetic metals and some other magnets set the film's thinning and inner displacements and each slab's far face, which DFT holds as they are. r²SCAN+rVV10 in our DFT code (PAW, 480 eV, dipole correction) relaxed up to 6 Å on each side of the interface, and the same atoms of each slab alone, for up to three pairs of endings. The values are those of the pair with the highest work of separation less the cost of its two cuts, which is the potential's less what the bare slabs gain in DFT. Band edges are those of the unstrained bulk crystals in HSE06, plus any spin–orbit shift from r²SCAN in VASP, lined up by the atoms' potentials in each slab's middle, and followed to the interface along any field there.", "check_against_measurements": {"summary": "The barriers were compared with published measurements on 249 pairs, whatever face was measured and with a pair's two barriers related by its measured gap, and were 0.45 eV off for electrons and 0.53 for holes (root mean square), with the largest misses on wide gaps. Their differences between two substrates under one metal beat predicting none, though for electrons only narrowly without the gaps of over 5 eV, but those between two metals on one substrate didn't: they were 0.44 eV off against 0.38, though 70% of those measured at 0.2 eV or more had the right sign. The works were compared with those of 62 pairs, mostly from liquid drops on ceramics or glass and then raised by 28% (the median by which the solid metals' calculated surface energies exceed their liquids' measured surface tensions), and were 0.76 J/m² too high on average, most of all on nitrides, SiC and diamond, and their differences were worse than predicting none (1.04 against 0.54 J/m²). The dipole is unchecked. Where two metals' barriers were calculated to differ by 0.65 eV or more, the measured difference was typically a third of that, so a ranking of metals is the calculation's, and may not hold in real contacts. The 25 electron barriers that were calculated at 0.6 eV or less, with 1.5 eV or more for holes, were 0.5 eV too low on average. About a fifth of the library was added after this comparison: most of its magnets, ordered alloys and semimetals, every crystal of over 24 atoms, and those with Pr, Nd or a noble gas. Eleven electron barriers with those metals, seven of them Cr's, were then 0.77 eV off, or 0.43 without Cr on BN, which was 2.2 eV too low. Three more were stopped unfinished.", "properties": {"electron barrier": {"bar": "missed, with an error in a change of substrate of 0.63 eV, against a bar of 0.40 and 1.31 for predicting no change", "least_change_taken_as_resolved": "0.65 eV"}, "hole barrier": {"bar": "missed, with an error in a change of substrate of 0.80 eV, against a bar of 0.40 and 1.71 for predicting no change", "least_change_taken_as_resolved": "0.8 eV"}}, "failed": {"a barrier's change between two metals on one substrate": "an error of 0.44 eV, against a bar of 0.40 and 0.38 for predicting no change", "work of separation": "an error in a change of 1.04 J/m², against a bar of 0.45 and 0.54 for predicting no change"}}, "known_limit": "Against measurements of liquid metals on crystals with a gap, this method's works of separation did worse than predicting no change. They are those of ideal, clean faces, and can be many times the measured ones, above all on diamond, SiC and nitrides. Our DFT code often warns that a k-mesh, which is shifted off Γ, lacks the crystal's symmetry. For 107 bulk crystals with that warning, the HSE06 gaps were within 0.1 eV of VASP's. Its effect on the slabs is untested.", "warnings": ["HSE06 can miss a magnet's gap by over 1 eV. It makes those of iron(III)'s and chromium(III)'s oxides too wide, and those of manganese(II)'s compounds too narrow.", "Nothing tests how far the two crystals would react in time, or whether this interface could be grown. Other faces, endings or oxygen contents can give very different values."], "caution": "Some of these results are doubtful; see the notes after them.", "substrate": {"formula": "CrBr3", "space_group": "R-3", "lattice_lengths_A": [6.324, 6.324, 18.365], "face": "(0001)", "cells_in_the_ending": 1, "outer_planes_before_relaxing": "Br₃, Cr₂ at 1.4 Å, Br₃ at 2.9 Å", "on_the_relaxed_bare_face": "each element's outermost atom lies at a depth of 0.0 Å for Br and 1.4 Å for Cr", "hse06_gap_eV": 3.0, "r2scan_rvv10_gap_without_spin_orbit_coupling_eV": 2.02, "spin_orbit_coupling_included": true, "bare_ionisation_energy_eV": 7.45, "bare_electron_affinity_eV": 4.45}, "film": {"formula": "LaGa2", "space_group": "P6/mmm", "lattice_lengths_A": [4.283, 4.283, 4.457], "face": "(0001)", "cells_in_the_ending": 1, "outer_planes_before_relaxing": "La, Ga₂ at 2.2 Å", "on_the_relaxed_bare_face": "each element's outermost atom lies at a depth of 0.0 Å for La and 2.0 Å for Ga", "note": "The lattice lengths are the unstrained crystal's, and the bare levels the strained film's.", "bare_work_function_eV": 3.29}, "fit": "7 cells of LaGa₂(0001) on 3 of CrBr₃(0001), with [1-540] along [10-10], in 103.9 Å² and 135 atoms; the film is strained by −3.3% and −3.3% in the plane and +3.4% along its normal", "values": {"electron_barrier_eV": 1.07, "hole_barrier_eV": 1.93, "work_of_separation_J_per_m2": 1.92, "shortest_distance_across_A": 2.9, "interface_dipole_eV": -2.24}, "standard_errors": {}, "definitions": {"electron_barrier_eV": "The substrate's conduction edge less the Fermi level.", "hole_barrier_eV": "The Fermi level less the substrate's valence edge.", "work_of_separation_J_per_m2": "The energy to part the interface into two relaxed slabs, with the film still strained.", "shortest_distance_across_A": "The shortest distance between an atom of the substrate and one of the film.", "interface_dipole_eV": "How far joining raises the film's levels against the substrate's, from where a common vacuum level puts them."}, "search": ["the learned potential PET-MAD, with D3's dispersion, relaxed 32 placings of 2 pairs of endings, and has a work of separation of 0.72 J/m² for this one", "CrBr₃ ends, before relaxing and in one cell of its face, in Br₃, Cr₂ at 1.4 Å, Br₃ at 2.9 Å", "LaGa₂ ends, before relaxing and in one cell of its face, in La, Ga₂ at 2.2 Å", "the potential has no spin, and was given Al in place of Cr", "in the search, magnetic CrBr₃ kept its bulk's structure throughout"], "other_endings": ["in the same DFT with LaGa₂ ending in Ga₂, La at 2.2 Å, which ranks 1.53 J/m² behind: electron barrier 0.66 eV, hole barrier 2.34 eV, dipole −0.61 eV and work of separation 0.38 J/m², with a bare work function of 4.49 eV for LaGa₂ and Ga–Br nearest across (its joined cell's furthest atom, of Ga, moved 0.29 Å; less sure, for an unsettled relaxation)"], "bonding": "shortest distance across 2.90 Å (La–Br, the film's atom first); contacts within 1.17 times their covalent radii and 0.7 Å of both atoms' shortest: La–Br 17.3 per nm² at 2.90–3.62 Å", "magnetism": ["bulk CrBr₃ is ferromagnetic, with 3.0 µB on Cr and 3.0 µB for each formula unit, which came lowest from 8 collinear starts in VASP's r²SCAN before it was relaxed, though another nearly ties with it; longer and non-collinear orders weren't tried, and the real crystal's may differ", "in our DFT code's spheres, which differ from VASP's, its magnetic atoms nearest the interface have 3.4 µB on Cr, against 2.8 µB on Cr at the bare face; inside the slab they have 2.8 µB on Cr", "CrBr₃'s spin–orbit shifts are for one arbitrary direction of its spins", "with spins started as in the bulk, the joined cell has 59.9 µB, and its parts 54.0"], "moments_of_the_structures_atoms_bohr_magnetons": [-0.04, -0.04, -0.04, 2.85, 2.84, -0.04, -0.04, -0.04, -0.04, -0.04, -0.04, 2.85, 2.85, -0.04, -0.04, -0.04, -0.05, 0.04, -0.0, 3.37, 3.35, 0.01, -0.01, -0.02, -0.04, -0.04, -0.04, 2.85, 2.84, -0.04, -0.04, -0.04, -0.04, -0.04, -0.04, 2.85, 2.85, -0.04, -0.03, -0.04, -0.01, -0.03, -0.05, 3.45, 3.44, 0.01, -0.01, 0.02, -0.04, -0.04, -0.04, 2.85, 2.84, -0.04, -0.04, -0.04, -0.04, -0.04, -0.04, 2.85, 2.85, -0.04, -0.04, -0.04, -0.0, -0.04, -0.01, 3.41, 3.44, -0.01, -0.01, 0.02, 0.0, 0.0, 0.0, 0.0, -0.0, 0.0, -0.0, -0.0, 0.01, 0.0, 0.0, 0.0, -0.0, 0.0, 0.01, -0.0, -0.0, 0.01, 0.0, 0.0, 0.0, 0.0, 0.0, 0.0, -0.0, -0.0, 0.02, 0.0, 0.0, 0.0, -0.0, 0.0, 0.0, 0.0, -0.0, 0.01, 0.0, 0.0, 0.0, -0.0, 0.0, 0.0, -0.0, -0.0, 0.02, 0.0, 0.0, 0.0, -0.0, 0.0, 0.0, -0.0, 0.0, 0.02, 0.0, 0.0, 0.0, 0.0, 0.0, 0.0, -0.0, -0.0, 0.01], "structure": {"cell_A": [[0.0, 10.954, 0.0], [-9.487, -5.477, 0.0], [0.0, 0.0, 43.2]], "symbols": "Br Br Br Cr Cr Br Br Br Br Br Br Cr Cr Br Br Br Br Br Br Cr Cr Br Br Br Br Br Br Cr Cr Br Br Br Br Br Br Cr Cr Br Br Br Br Br Br Cr Cr Br Br Br Br Br Br Cr Cr Br Br Br Br Br Br Cr Cr Br Br Br Br Br Br Cr Cr Br Br Br Ga Ga La Ga Ga La Ga Ga La Ga Ga La Ga Ga La Ga Ga La Ga Ga La Ga Ga La Ga Ga La Ga Ga La Ga Ga La Ga Ga La Ga Ga La Ga Ga La Ga Ga La Ga Ga La Ga Ga La Ga Ga La Ga Ga La Ga Ga La Ga Ga La", "substrate_atoms": 72, "positions_from_the_learned_potential_A": [[-5.21, 1.92, 7.16], [-2.22, 0.0, 7.16], [-2.05, 3.55, 7.16], [-6.32, 3.65, 8.59], [-3.16, 1.83, 8.6], [-4.28, 3.55, 10.03], [-7.26, 5.47, 10.03], [-7.43, 1.93, 10.03], [-2.05, 0.1, 13.28], [-2.22, 3.66, 13.28], [-5.22, 1.72, 13.28], [-3.16, 1.83, 14.71], [-3.16, 5.48, 14.72], [-1.12, 1.73, 16.15], [-4.1, 3.65, 16.15], [-4.27, 0.1, 16.15], [-8.37, 3.75, 19.41], [-5.39, 1.83, 19.41], [-5.22, 5.37, 19.41], [-6.32, 0.0, 20.84], [-6.32, 3.65, 20.84], [-7.44, 5.38, 22.27], [-7.26, 1.82, 22.27], [-4.27, 3.75, 22.27], [-8.37, -3.55, 7.16], [-5.39, 5.48, 7.16], [-5.22, -1.93, 7.16], [-9.49, -1.83, 8.59], [-6.32, 7.3, 8.6], [-7.44, -1.92, 10.03], [-0.94, 5.47, 10.03], [-1.11, 1.93, 10.03], [-5.21, 5.57, 13.28], [-5.39, -1.82, 13.28], [-8.38, -3.75, 13.28], [-6.32, 7.3, 14.71], [-6.32, -0.0, 14.72], [-4.28, 7.21, 16.15], [-7.26, -1.83, 16.15], [-7.43, 5.58, 16.15], [-2.05, 3.75, 19.41], [-8.55, -3.65, 19.41], [-8.38, -0.1, 19.41], [-9.49, 5.48, 20.84], [-0.0, 3.65, 20.84], [-1.12, 5.38, 22.27], [-0.94, 1.82, 22.27], [-7.43, -1.72, 22.27], [-2.05, 7.4, 7.16], [-8.55, 0.0, 7.16], [-8.38, 3.55, 7.16], [-3.16, 9.13, 8.59], [-0.0, 7.3, 8.6], [-1.12, 9.03, 10.03], [-4.1, -0.0, 10.03], [-4.27, 7.41, 10.03], [-8.37, 0.1, 13.28], [-8.55, 3.66, 13.28], [-2.05, 7.2, 13.28], [-9.49, 1.83, 14.71], [-0.0, 10.95, 14.72], [-7.44, 1.73, 16.15], [-0.94, 9.12, 16.15], [-1.11, 5.58, 16.15], [-5.21, -1.73, 19.41], [-2.22, 7.31, 19.41], [-2.05, -0.1, 19.41], [-3.16, 5.48, 20.84], [-3.16, 9.13, 20.84], [-4.28, -0.1, 22.27], [-4.1, 7.3, 22.27], [-1.11, 9.23, 22.27], [-2.83, 2.52, 36.04], [-5.09, 1.74, 36.04], [-4.63, 4.09, 33.97], [-2.83, 2.53, 31.74], [-5.09, 1.75, 31.74], [-4.63, 4.1, 29.5], [-2.82, 2.53, 27.36], [-5.08, 1.74, 27.07], [-4.66, 4.1, 25.22], [-5.54, -0.61, 36.04], [-7.8, -1.39, 36.04], [-7.34, 0.96, 33.97], [-5.54, -0.6, 31.74], [-7.8, -1.38, 31.74], [-7.34, 0.96, 29.49], [-5.53, -0.62, 27.26], [-7.8, -1.41, 27.02], [-7.33, 0.94, 25.17], [-1.47, 9.56, 36.04], [-3.73, 8.78, 36.04], [-3.28, 0.18, 33.97], [-1.47, 9.57, 31.74], [-3.73, 8.79, 31.74], [-3.28, 0.17, 29.48], [-1.48, 9.56, 27.3], [-3.73, 8.77, 26.98], [-3.25, 0.21, 25.14], [-8.25, -3.74, 36.04], [-1.02, 0.95, 36.04], [-0.56, 3.31, 33.97], [-8.25, -3.73, 31.74], [-1.02, 0.97, 31.74], [-0.56, 3.32, 29.48], [-8.25, -3.73, 27.32], [-1.01, 0.97, 27.04], [-0.56, 3.33, 25.08], [-4.18, 6.43, 36.04], [-6.44, 5.65, 36.04], [-5.99, -2.95, 33.97], [-4.19, 6.44, 31.74], [-6.44, 5.66, 31.74], [-5.98, -2.94, 29.48], [-4.18, 6.44, 27.3], [-6.45, 5.68, 27.04], [-5.99, -2.97, 25.01], [-0.12, 5.65, 36.04], [-2.38, 4.87, 36.04], [-1.92, 7.22, 33.97], [-0.12, 5.66, 31.74], [-2.38, 4.88, 31.74], [-1.92, 7.23, 29.47], [-0.11, 5.66, 27.29], [-2.36, 4.88, 27.02], [-1.94, 7.22, 25.02], [-6.89, 3.3, 36.04], [-9.15, 2.52, 36.04], [-8.7, 4.88, 33.97], [-6.9, 3.31, 31.74], [-9.15, 2.53, 31.74], [-8.7, 4.88, 29.49], [-6.9, 3.31, 27.38], [-9.16, 2.53, 26.99], [-8.72, 4.87, 25.11]], "relaxed_positions_A": [[-5.21, 1.92, 7.16], [-2.22, 0.0, 7.16], [-2.05, 3.55, 7.16], [-6.32, 3.65, 8.59], [-3.16, 1.83, 8.6], [-4.28, 3.55, 10.03], [-7.26, 5.47, 10.03], [-7.43, 1.93, 10.03], [-2.05, 0.1, 13.28], [-2.22, 3.66, 13.28], [-5.22, 1.72, 13.28], [-3.16, 1.83, 14.71], [-3.16, 5.48, 14.72], [-1.12, 1.73, 16.15], [-4.1, 3.65, 16.15], [-4.27, 0.1, 16.15], [-8.46, 3.84, 19.52], [-5.32, 1.93, 19.14], [-5.4, 5.66, 19.4], [-6.37, 0.22, 20.67], [-6.26, 3.75, 20.64], [-6.75, 5.63, 23.1], [-7.34, 2.08, 22.35], [-4.06, 3.59, 22.11], [-8.37, -3.55, 7.16], [-5.39, 5.48, 7.16], [-5.22, -1.93, 7.16], [-9.49, -1.83, 8.59], [-6.32, 7.3, 8.6], [-7.44, -1.92, 10.03], [-0.94, 5.47, 10.03], [-1.11, 1.93, 10.03], [-5.21, 5.57, 13.28], [-5.39, -1.82, 13.28], [-8.38, -3.75, 13.28], [-6.32, 7.3, 14.71], [-6.32, 0.0, 14.72], [-4.28, 7.21, 16.15], [-7.26, -1.83, 16.15], [-7.43, 5.58, 16.15], [-2.12, 3.8, 19.28], [-8.34, -3.59, 19.78], [-8.55, -0.01, 19.59], [-9.65, 5.54, 20.78], [-0.15, 3.68, 20.87], [-0.92, 5.4, 22.82], [-1.08, 1.78, 22.52], [-7.45, -1.67, 23.12], [-2.05, 7.4, 7.16], [-8.55, 0.0, 7.16], [-8.38, 3.55, 7.16], [-3.16, 9.13, 8.59], [0.0, 7.3, 8.6], [-1.12, 9.03, 10.03], [-4.1, -0.0, 10.03], [-4.27, 7.41, 10.03], [-8.37, 0.1, 13.28], [-8.55, 3.66, 13.28], [-2.05, 7.2, 13.28], [-9.49, 1.83, 14.71], [0.0, 10.95, 14.72], [-7.44, 1.73, 16.15], [-0.94, 9.12, 16.15], [-1.11, 5.58, 16.15], [-5.52, -1.74, 19.5], [-2.08, 7.41, 19.55], [-2.28, -0.01, 19.43], [-3.18, 5.53, 20.68], [-3.3, 9.18, 20.8], [-4.4, 0.01, 22.41], [-3.87, 7.36, 22.65], [-1.01, 9.36, 23.04], [-2.68, 2.41, 36.11], [-4.94, 1.62, 36.11], [-4.48, 3.98, 34.05], [-2.68, 2.42, 31.82], [-4.94, 1.64, 31.82], [-4.48, 3.98, 29.54], [-2.68, 2.41, 27.38], [-4.92, 1.65, 26.96], [-4.61, 4.06, 25.03], [-5.39, -0.72, 36.11], [-7.65, -1.51, 36.11], [-7.19, 0.85, 34.05], [-5.39, -0.71, 31.82], [-7.65, -1.49, 31.82], [-7.19, 0.85, 29.53], [-5.37, -0.69, 27.33], [-7.63, -1.5, 27.23], [-7.2, 0.76, 25.05], [-1.32, 9.45, 36.11], [-3.58, 8.67, 36.11], [-3.12, 0.07, 34.05], [-1.32, 9.46, 31.82], [-3.58, 8.68, 31.82], [-3.13, 0.08, 29.53], [-1.31, 9.46, 27.46], [-3.56, 8.7, 27.07], [-3.02, 0.06, 25.04], [-8.1, -3.85, 36.11], [-0.87, 0.84, 36.11], [-0.41, 3.2, 34.05], [-8.1, -3.84, 31.82], [-0.87, 0.85, 31.82], [-0.42, 3.2, 29.54], [-8.08, -3.84, 27.27], [-0.87, 0.86, 27.1], [-0.35, 3.25, 25.07], [-4.03, 6.32, 36.11], [-6.29, 5.54, 36.11], [-5.83, -3.06, 34.05], [-4.03, 6.33, 31.82], [-6.29, 5.55, 31.82], [-5.83, -3.05, 29.55], [-4.0, 6.33, 27.34], [-6.27, 5.55, 27.27], [-5.81, -3.12, 25.1], [0.03, 5.54, 36.11], [-2.22, 4.75, 36.11], [-1.77, 7.11, 34.05], [0.03, 5.55, 31.82], [-2.23, 4.77, 31.82], [-1.77, 7.11, 29.53], [0.03, 5.53, 27.32], [-2.24, 4.74, 27.03], [-1.79, 7.14, 25.07], [-6.74, 3.19, 36.11], [-9.0, 2.41, 36.11], [-8.54, 4.76, 34.05], [-6.74, 3.2, 31.82], [-9.0, 2.42, 31.82], [-8.54, 4.76, 29.55], [-6.73, 3.19, 27.35], [-9.0, 2.4, 27.08], [-8.57, 4.74, 25.18]], "largest_force_eV_per_A": 0.045}, "notes_on_the_results": {"warnings": ["The crystals have begun to react or mix, and the values include that. These atoms have lost at least half of their shortest bonds to their own crystal, and are bonded to the other: 2 Br of CrBr₃ (from Cr to La)."]}, "run_times": ["structure search with the learned potential PET-MAD and D3 (135 atoms): 150 s on 16 vCPUs (AMD EPYC).", "r²SCAN+rVV10 potentials and edges of a bulk crystal in our DFT code (8 atoms): 20 s on 16 vCPUs (Intel Xeon).", "HSE06 band edges of a bulk crystal in our DFT code (8 atoms): 19 s on 16 vCPUs (AMD EPYC).", "r²SCAN+rVV10 relaxation of a slab in our DFT code, 4 runs (72 to 135 atoms): 32 to 3,946 s each on 16 vCPUs (AMD EPYC, Intel Xeon).", "r²SCAN+rVV10 single point of a slab in our DFT code, 2 runs (135 atoms): 435 to 1,042 s each on 60 vCPUs (Intel Xeon).", "r²SCAN+rVV10 single point of a slab in our DFT code (72 atoms): 71 s on 16 vCPUs (AMD EPYC).", "r²SCAN+rVV10 relaxation of a slab in our DFT code, 2 runs (63 atoms): 369 to 505 s each on 16 vCPUs (Intel Xeon).", "r²SCAN+rVV10 single point of a slab in our DFT code, 2 runs (63 atoms): 405 to 548 s each on 16 vCPUs (Intel Xeon).", "r²SCAN+rVV10 relaxation of a slab in our DFT code, 2 runs (135 atoms): 10,205 to 11,123 s each on 16 vCPUs (Intel Xeon)."]}